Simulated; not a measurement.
{"material": "SiC₂N₄(100) on Mo(100)", "what": "A dielectric film's permittivity, and the inverse capacitance of its ideal interface, calculated in r²SCAN+rVV10", "method": "The two crystals were to be joined by the learned potential PET-MAD, and then relaxed and gated in r²SCAN+rVV10.", "no_value": "The search with the learned potential PET-MAD found no abrupt interface. In its best placings, atoms crossed it, moved far, formed molecules or collapsed together.", "bulk_crystal": {"method": "The dielectric response of the film's bulk crystal in r²SCAN+rVV10, along the film's normal, at 0 K and in a fixed cell", "program": "dft", "known_error": "Against measurements, the electronic value was 5% too high on average (41 crystals). The static one was a median of 5% off (43), but up to 60% too high where a mode is soft, and over three times too high in rutile.", "why_null": "The crystal has an unstable mode at 0 K, and so no static permittivity.", "pressure_at_this_lattice_GPa": -0.1, "static_permittivity": null, "electronic_permittivity": 2.49}, "run_times": ["a step, with no result: 552 s on 16 vCPUs (Intel Xeon).", "r²SCAN+rVV10 dielectric response of the bulk crystal (14 atoms): 50 s on 16 vCPUs (AMD EPYC)."]}